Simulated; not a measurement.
{"subject": "Diffusion of Cl in place of Si, with one Si vacancy, along the coincidence interface of Si-terminated CoSi2(111) with β-Si3N4(0001)", "series": ["Vacancies, alone or with a guest, diffusing along the coincidence interface of Si-terminated CoSi2(111) with β-Si3N4(0001), in which the moving element changes", "Diffusion of Cl in place of Si, with one Si vacancy, along interfaces of CoSi2 (fluorite), in which the liner or cap changes"], "method": "Plane-wave PAW r²SCAN, at a cutoff of 510 eV, with no spin–orbit coupling, zero-point energy, tunnelling or entropy. The periodic cell has 116 sites and one defect, 7.5 Å from its images. Its size is fixed, as are the atoms at its second interface, 15.3 Å away through the CoSi2 and 12.0 Å on the other side. The perfect crystal's cell has 96 sites, and meshes that are about as dense. A learned potential proposed the defect's forms and the hops between them, some of several atoms at once, from 4.5 Å into the CoSi2, where heights are negative, to 1.0 Å beyond the interface. Any Si site of the Si3N4 in that zone counted as the wire's do. The guest wasn't tried on the other sites of the Si3N4 or inside that, where it may lie lower. An optimiser of ours then relaxed on r²SCAN's forces the forms that might be lowest, and the forms and saddles of the lowest routes, aiming at 0.03 eV/Å, on 6 k-points and with a Gaussian smearing of 0.25 eV. Those runs had no spin. It passed by those of the host's hops that the potential, corrected by the case's DFT results, put about 0.3 eV or more under their route's top. For some lesser hop it found only a path that stays under the route's top, and no saddle. Hops in which atoms pass from site to site in a ring round the cell, or that take an antisite about half its width from the rest of the defect, were left out. Each relaxed hop was traced from end to end, in steps that move no atom by more than about 1 Å, so a short one may have no points but its ends and its top. No frequencies were calculated. Each energy is a single point on 42 k-points, with a search for lower electronic states, extrapolated from a smearing of 0.15 eV. There the program solves a few k-points and interpolates to the rest, and the search's trials take a coarser mesh. The other methods are such single points on r²SCAN's deciding structures, on 42 k-points, scaled to their own volume of CoSi2: PBEsol (480 eV, lengths × 0.9993) and RPBE (480 eV, lengths × 1.0144). Lengths, charges and moments are r²SCAN's. A route is a chain of hops that carries Cl on without end, at least partly along the named direction, and its migration barrier is its highest point over that defect's lowest form. A guest and its vacancy or extra atom travel together, within about half the cell's width, so routes on which they part are left out. Of the host's atoms only Si was sent from site to site, so forms and routes with antisites weren't sought, though any that turned up count. They could raise or lower the barrier. Each migration barrier counts from the lowest state in its own cell, so where the interface binds the mover it can have a higher one than the crystal and still carry more.", "known_errors": "In random cases without a gap, a second search, twice as hard and on another potential, changed the easiest direction's value by 0.03 eV on average (2% of the mean value), and by over 0.1 eV in 4 of 32, and the other direction's by 0.02 eV on average (1% of the mean value), and by over 0.1 eV in 3 of 32. In tests, mostly of metals' grain boundaries, a new search in a cell of about twice the area changed the easiest direction's value by 0.15 eV on average (8% of the mean value), and by over 0.1 eV in 7 of 12, and the other direction's by 0.13 eV on average (6% of the mean value), and by over 0.1 eV in 3 of 11. One ordered boundary or interface at 0 K isn't a real one, which is more disordered and has many routes. ", "lab_check": "This sort missed its lab check, of activation energies along wires' interfaces. Differences between liners or caps were off by 0.39 eV, or 128% of their measured size. Real liners and caps are often amorphous, and ours are crystals.", "clean_interface": {"method": "r²SCAN", "surface_cells_of_wire_and_partner": [4, 1], "angle_between_their_shortest_lattice_vectors_deg": 0.0, "wire_strain_percent": 0, "partner_principal_strains_percent": [-1.2, -1.2], "wire_thickness_A": 15.3, "partner_thickness_A": 11.9, "wire_atoms_in_a_full_layer": 12, "wire_atoms_added_at_the_interface": 0, "wires_outer_layers": [{"atoms": 12, "spacing_from_the_partners_first_layer_A": 2.38}], "pairs_across_the_interface": {"Co-N": {"shortest_A": 2.93}, "Co-Si": {"shortest_A": 2.3, "within_2.84_A": {"pairs_per_nm2": 6.1, "mean_A": 2.3}}, "Si-N": {"shortest_A": 1.77, "within_2.18_A": {"pairs_per_nm2": 8.2, "mean_A": 1.8}}, "Si-Si": {"shortest_A": 2.6, "within_2.66_A": {"pairs_per_nm2": 6.1, "mean_A": 2.6}}}, "a_layer_of_the_wire": "It has 3 planes, over which its values are means. The outermost plane is 1.64 Å from the partner's first layer.", "work_of_parting_one_layer_within_the_wire_J_m2": 3.13, "found_by": "learned potentials' searches over translations and the number of the wire's formula units, with the lowest forms relaxed in r²SCAN. The orientation and termination were chosen, and the interface was kept sharp."}, "doubts": ["Some of these results are doubtful; see the notes after them."], "in_the_perfect_crystal": [{"defect": "Cl in place of Si, with one Si vacancy", "searched": {"PET-MAD": {"starts": 99, "forms": 7, "paths": 13}, "r²SCAN": {"forms": 2, "paths": 2}}, "forms": [{"form": "A", "Cl": {"neighbours_A": {"Co": [2.23, 2.23, 2.28, 2.29]}, "next_atom_beyond_those_A": 2.8, "Voronoi_volume_A3": 15.2, "from_the_nearest_Si_site_A": 0.17, "Bader_charge_e": -0.57}, "emptiest_Si_site_before_it_was_emptied": {"neighbours_A": {"Co": [2.3, 2.3, 2.3, 2.3], "Si": [2.66, 2.66, 2.66, 2.66, 2.66, 2.66]}, "next_atom_beyond_those_A": 3.76, "Voronoi_volume_A3": 13.5}, "nearest_atom_to_that_site_now_A": 2.15, "Cl_to_that_A": 2.49, "over_the_lowest_form_eV": {"r²SCAN": 0.0}}, {"form": "B", "Cl": {"neighbours_A": {"Co": [2.25, 2.25, 2.26, 2.29], "Si": [2.78, 2.78, 2.79, 2.79, 2.82, 2.82]}, "next_atom_beyond_those_A": 3.69, "Voronoi_volume_A3": 14.3, "from_the_nearest_Si_site_A": 0.04, "Bader_charge_e": -0.56}, "emptiest_Si_site_before_it_was_emptied": {"neighbours_A": {"Co": [2.3, 2.3, 2.3, 2.3], "Si": [2.66, 2.66, 2.66, 2.66, 2.66, 2.66]}, "next_atom_beyond_those_A": 3.76, "Voronoi_volume_A3": 13.5}, "nearest_atom_to_that_site_now_A": 2.15, "Cl_to_that_A": 3.72, "over_the_lowest_form_eV": {"r²SCAN": 0.71}}], "main_hops": [{"hop": 1, "between_forms": ["A", "A"], "atoms_that_move_A": [["Cl", 2.32]], "Cl_at_the_top": {"neighbours_A": {"Co": [2.13, 2.14]}, "next_atom_beyond_those_A": 2.81, "Voronoi_volume_A3": 17.0, "Bader_charge_e": -0.58}, "top_over_its_two_ends_eV": {"r²SCAN": [1.04, 1.04]}, "top_over_the_lowest_form_eV": {"r²SCAN": 1.04}}, {"hop": 2, "between_forms": ["A", "B"], "atoms_that_move_A": [["Si", 2.77]], "Si_at_the_top": {"neighbours_A": {"Co": [2.13, 2.17]}, "next_atom_beyond_those_A": 2.52, "Voronoi_volume_A3": 15.4, "Bader_charge_e": 0.69}, "top_over_its_two_ends_eV": {"r²SCAN": [1.94, 1.23]}, "top_over_the_lowest_form_eV": {"r²SCAN": 1.94}}], "lowest_route_in_any_direction": {"hops_in_a_repeat": 6, "repeat_A": 3.76, "highest_hop": 2, "migration_barrier_eV": {"r²SCAN": 1.94, "PBEsol": 1.72, "RPBE": 1.61}}}], "at_the_interface": [{"defect": "Cl in place of Si, with one Si vacancy", "searched": {"PET-MAD": {"starts": 460, "forms": 171, "paths": 212}, "r²SCAN": {"forms": 18, "paths": 12}}, "forms": [{"form": "A", "Cl": {"height_A": -1.38, "neighbours_A": {"Si": [2.14, 2.65, 2.77], "Co": [2.45]}, "next_atom_beyond_those_A": 3.05, "Voronoi_volume_A3": 19.9, "from_the_nearest_Si_site_A": 1.68, "Bader_charge_e": -0.79}, "emptiest_Si_site_before_it_was_emptied": {"height_A": -2.34, "neighbours_A": {"Co": [2.26, 2.27, 2.28, 2.42], "Si": [2.45, 2.51, 2.55, 2.7, 2.73]}, "next_atom_beyond_those_A": 2.97, "Voronoi_volume_A3": 13.2}, "nearest_atom_to_that_site_now_A": 2.25, "Cl_to_that_A": 2.38, "host_atoms_well_off_their_sites": 1, "over_the_lowest_form_eV": {"r²SCAN": 0.0}}, {"form": "B", "Cl": {"height_A": -1.08, "neighbours_A": {"Si": [2.2, 2.46]}, "next_atom_beyond_those_A": 2.82, "Voronoi_volume_A3": 20.4, "from_the_nearest_Si_site_A": 1.84, "Bader_charge_e": -0.81}, "emptiest_Si_site_before_it_was_emptied": {"height_A": -2.34, "neighbours_A": {"Co": [2.26, 2.27, 2.28, 2.42], "Si": [2.45, 2.51, 2.55, 2.7, 2.73]}, "next_atom_beyond_those_A": 2.97, "Voronoi_volume_A3": 13.2}, "nearest_atom_to_that_site_now_A": 2.23, "Cl_to_that_A": 2.51, "host_atoms_well_off_their_sites": 1, "over_the_lowest_form_eV": {"r²SCAN": 0.04}}, {"form": "C", "Cl": {"height_A": -2.46, "neighbours_A": {"Co": [2.14, 2.25, 2.31]}, "next_atom_beyond_those_A": 2.69, "Voronoi_volume_A3": 16.4, "from_the_nearest_Si_site_A": 0.71, "Bader_charge_e": -0.59, "moment_muB": 0.0}, "emptiest_Si_site_before_it_was_emptied": {"height_A": -3.93, "neighbours_A": {"Co": [2.26, 2.28, 2.28, 2.28], "Si": [2.62, 2.62, 2.62, 2.7, 2.7, 2.7]}, "next_atom_beyond_those_A": 3.69, "Voronoi_volume_A3": 13.3}, "nearest_atom_to_that_site_now_A": 2.1, "Cl_to_that_A": 2.1, "over_the_lowest_form_eV": {"r²SCAN": 0.5}}, {"form": "D", "Cl": {"height_A": -3.58, "neighbours_A": {"Co": [2.29, 2.33, 2.35, 2.44]}, "next_atom_beyond_those_A": 2.8, "Voronoi_volume_A3": 16.4, "from_the_nearest_Si_site_A": 0.38, "Bader_charge_e": -0.55}, "emptiest_Si_site_before_it_was_emptied": {"height_A": -2.34, "neighbours_A": {"Co": [2.26, 2.27, 2.28, 2.42], "Si": [2.45, 2.51, 2.55, 2.7, 2.73]}, "next_atom_beyond_those_A": 2.97, "Voronoi_volume_A3": 13.2}, "nearest_atom_to_that_site_now_A": 2.13, "Cl_to_that_A": 2.18, "over_the_lowest_form_eV": {"r²SCAN": 0.69}}, {"form": "E", "Cl": {"height_A": -1.43, "neighbours_A": {"Co": [2.17, 2.28], "Si": [2.32, 2.52]}, "next_atom_beyond_those_A": 2.94, "Voronoi_volume_A3": 17.5, "from_the_nearest_Si_site_A": 1.39, "Bader_charge_e": -0.71, "moment_muB": 0.0}, "emptiest_Si_site_before_it_was_emptied": {"height_A": -2.34, "neighbours_A": {"Co": [2.26, 2.27, 2.28, 2.42], "Si": [2.45, 2.51, 2.55, 2.7, 2.73]}, "next_atom_beyond_those_A": 2.97, "Voronoi_volume_A3": 13.2}, "nearest_atom_to_that_site_now_A": 1.51, "Cl_to_that_A": 2.95, "host_atoms_well_off_their_sites": 2, "over_the_lowest_form_eV": {"r²SCAN": 0.83}}, {"form": "F", "Cl": {"height_A": -3.7, "neighbours_A": {"Co": [2.3, 2.3, 2.31, 2.33], "Si": [2.79, 2.82, 2.83, 2.86, 2.89, 2.92]}, "next_atom_beyond_those_A": 3.53, "Voronoi_volume_A3": 15.0, "from_the_nearest_Si_site_A": 0.14, "Bader_charge_e": -0.57}, "emptiest_Si_site_before_it_was_emptied": {"height_A": -1.09, "neighbours_A": {"N": [1.86], "Co": [2.24, 2.24, 2.24], "Si": [2.51, 2.51, 2.51, 2.6, 2.6, 2.6]}, "next_atom_beyond_those_A": 3.46, "Voronoi_volume_A3": 11.5}, "nearest_atom_to_that_site_now_A": 1.9, "Cl_to_that_A": 3.43, "over_the_lowest_form_eV": {"r²SCAN": 1.59}}], "main_hops": [{"hop": 1, "between_forms": ["E", "C"], "atoms_that_move_A": [["Si", 3.02], ["Si", 1.17], ["Cl", 1.08]], "Cl_at_the_top": {"height_A": -2.34, "neighbours_A": {"Co": [2.14, 2.22, 2.25]}, "next_atom_beyond_those_A": 2.6, "Voronoi_volume_A3": 15.4, "Bader_charge_e": -0.61}, "top": "A saddle that converged only to 0.22 eV/Å.", "top_over_its_two_ends_eV": {"r²SCAN": [1.1, 1.43]}, "top_over_the_lowest_form_eV": {"r²SCAN": 1.93}}, {"hop": 2, "between_forms": ["F", "one that isn't listed"], "atoms_that_move_A": [["Si", 2.08]], "Si_at_the_top": {"height_A": -1.63, "neighbours_A": {"Co": [2.15, 2.17]}, "next_atom_beyond_those_A": 2.44, "Voronoi_volume_A3": 14.0, "Bader_charge_e": 0.63, "moment_muB": 0.0}, "top_over_the_lowest_form_eV": {"r²SCAN": 2.49}}, {"hop": 3, "between_forms": ["F", "D"], "atoms_that_move_A": [["Si", 2.88]], "Si_at_the_top": {"height_A": -1.44, "neighbours_A": {"Co": [2.09, 2.17]}, "next_atom_beyond_those_A": 2.58, "Voronoi_volume_A3": 15.2, "Bader_charge_e": 0.8}, "top_over_its_two_ends_eV": {"r²SCAN": [0.96, 1.86]}, "top_over_the_lowest_form_eV": {"r²SCAN": 2.55}}], "lowest_route_along_[-101]": {"highest_hop": 3, "migration_barrier_eV": {"r²SCAN": 2.55, "PBEsol": 2.28, "RPBE": 2.33}}, "lowest_route_along_[1-21]": {"highest_hop": 3, "migration_barrier_eV": {"r²SCAN": 2.55, "PBEsol": 2.28, "RPBE": 2.33}}}], "result": {"in the perfect crystal": {"migration_barrier_eV": {"r²SCAN": 1.94, "PBEsol": 1.72, "RPBE": 1.61}}, "along [-101]": {"migration_barrier_eV": {"r²SCAN": 2.55, "PBEsol": 2.28, "RPBE": 2.33}}, "along [1-21]": {"migration_barrier_eV": {"r²SCAN": 2.55, "PBEsol": 2.28, "RPBE": 2.33}}, "segregation_energy_eV_negative_if_bound": {"r²SCAN": -1.48, "PBEsol": -1.39, "RPBE": -1.47}, "easiest_top_over_the_lowest_state_in_the_perfect_crystal_eV": {"r²SCAN": 1.07, "PBEsol": 0.89, "RPBE": 0.86}, "easiest_direction_less_the_perfect_crystal_eV": {"r²SCAN": 0.61, "PBEsol": 0.56, "RPBE": 0.72}, "agreement": "The methods agree on the sign. In r²SCAN, PBEsol and RPBE the migration barrier is higher along the interface. They span 0.16 eV, or 22% of the largest.", "with_the_segregation_energy_counted": {"about": "That difference plus the segregation energy is the change in the activation energy of the flux that this defect carries, while it's dilute and in equilibrium with the perfect crystal. A strongly bound one soon fills its sites, and then gains less. Another defect may carry more.", "easiest_direction_less_the_perfect_crystal_eV": {"r²SCAN": -0.87, "PBEsol": -0.83, "RPBE": -0.74}, "agreement": "The methods agree on the sign. In r²SCAN, PBEsol and RPBE that flux has a lower activation energy along the interface. They span 0.13 eV, or 15% of the largest."}, "log10_rates": {"about": "The common logarithm of (kT/h) exp(−E/kT), per second, with that migration barrier as E. The prefactor is assumed, and entropies and correlation are left out, so it may be off by a few powers of ten. It's for a defect that is already there.", "at_100_C": {"easiest direction": {"r²SCAN": -21.5, "PBEsol": -17.9, "RPBE": -18.6, "spread": 3.6}, "perfect crystal": {"r²SCAN": -13.3, "PBEsol": -10.3, "RPBE": -8.9, "spread": 4.4}}, "at_400_C": {"easiest direction": {"r²SCAN": -5.9, "PBEsol": -3.9, "RPBE": -4.3, "spread": 2.0}, "perfect crystal": {"r²SCAN": -1.4, "PBEsol": 0.3, "RPBE": 1.1, "spread": 2.5}}}}, "structures": {"of": "Cl in place of Si, with one Si vacancy, at the interface, relaxed in r²SCAN", "cell_A": [[7.5171, 0.0, 0.0], [-3.7586, 6.51, 0.0], [3.7586, -2.17, 27.2728]], "interface_at_z_A": 13.64, "symbols": "Co Co Co Co N N N N N N N N Si Si Si Si Si Si Si Si Si Si Si Si Si Si Co Co Co Co Co Co Co Co Co Co Co Co Co Co Co Co N N N N N N N N N N N N N N N N N N N N N N N N Si Si Si Si Si Si Si Si Si Si Si Si Si Si Si Si Si Si Si Si Si Si Si Si Si Si Si Si Si Si Si Si Si Si Si Si Si Si Si Si Si Si Si Si Si Si Si Si Cl", "lowest_form_A": [[-0.0, 4.34, 27.21], [9.51, 0.84, 27.04], [7.25, -2.15, 27.04], [5.78, 1.31, 27.04], [-0.0, 4.34, 23.22], [6.12, 1.93, 23.26], [2.78, 4.34, 23.26], [2.37, 0.25, 23.26], [3.76, 2.17, 24.77], [8.94, -1.88, 24.66], [8.43, 2.18, 24.66], [5.17, -0.29, 24.66], [5.54, -0.91, 26.28], [3.76, 2.17, 26.64], [9.3, -1.26, 26.28], [7.71, 2.17, 26.28], [0.17, 2.18, 0.62], [-1.96, 5.28, 0.62], [3.76, 2.17, 0.52], [1.78, 5.57, 0.62], [7.67, 2.65, 23.22], [5.14, -1.19, 23.22], [9.73, -1.46, 23.22], [3.59, 3.98, 24.78], [2.27, 1.12, 24.78], [5.4, 1.41, 24.78], [-1.91, 5.38, 2.88], [0.04, 2.19, 2.87], [1.84, 5.47, 2.88], [3.75, 2.18, 2.87], [-0.0, 4.34, 5.98], [1.87, 1.1, 5.92], [3.74, 4.35, 5.98], [5.63, 1.1, 5.94], [1.9, 3.27, 9.14], [3.68, 0.03, 8.97], [5.61, 3.25, 9.05], [7.49, 0.06, 9.03], [1.82, 1.0, 10.46], [5.36, -0.61, 12.18], [0.45, 2.14, 12.2], [5.33, 5.16, 12.13], [-0.01, 4.36, 14.4], [6.19, 1.93, 14.62], [2.77, 4.38, 14.5], [2.36, 0.25, 14.53], [3.77, 2.19, 15.92], [5.13, 4.58, 15.9], [1.03, 2.2, 15.94], [5.12, -0.21, 15.93], [-0.01, 4.35, 17.36], [6.16, 1.94, 17.43], [2.77, 4.37, 17.39], [2.36, 0.23, 17.4], [3.76, 2.17, 18.86], [5.12, 4.58, 18.84], [1.0, 2.16, 18.86], [5.15, -0.22, 18.85], [-0.0, 4.34, 20.3], [6.15, 1.94, 20.34], [2.77, 4.36, 20.33], [2.36, 0.22, 20.33], [3.76, 2.17, 21.8], [5.13, 4.59, 21.77], [0.98, 2.16, 21.78], [5.16, -0.23, 21.78], [3.69, 0.02, 2.1], [1.91, 3.3, 2.11], [7.5, 0.0, 2.2], [5.64, 3.21, 2.11], [1.89, 1.07, 3.64], [-0.01, 4.35, 3.67], [5.64, 1.12, 3.65], [3.72, 4.34, 3.67], [1.86, 5.44, 5.18], [3.75, 2.19, 5.18], [-1.89, 5.42, 5.18], [-0.01, 2.18, 5.17], [3.75, 0.01, 6.71], [1.87, 3.28, 6.76], [7.5, 0.02, 6.71], [5.62, 3.26, 6.75], [3.74, 4.4, 8.28], [5.62, 1.09, 8.23], [0.0, 4.34, 8.29], [1.82, 1.14, 8.15], [1.79, 5.52, 9.79], [3.78, 2.16, 9.59], [-1.85, 5.33, 9.82], [-0.08, 2.25, 9.89], [1.91, 3.6, 11.37], [1.81, 0.65, 12.94], [3.36, 4.56, 12.86], [6.18, 1.26, 13.05], [-0.14, 4.36, 12.42], [-0.12, 0.0, 11.31], [0.25, 2.61, 14.44], [5.17, -1.07, 14.4], [5.86, 5.05, 14.38], [3.57, 3.88, 15.93], [2.4, 1.18, 15.96], [5.32, 1.49, 15.99], [0.21, 2.65, 17.39], [5.13, -1.14, 17.38], [5.94, 5.03, 17.37], [3.55, 3.88, 18.86], [2.39, 1.15, 18.87], [5.34, 1.5, 18.88], [7.72, 2.64, 20.32], [5.13, -1.14, 20.31], [9.7, -1.49, 20.3], [3.57, 3.87, 21.79], [2.38, 1.16, 21.8], [5.32, 1.48, 21.8], [4.21, 1.55, 12.26]], "top_of_the_easiest_route_A": [[-0.0, 4.34, 27.21], [9.51, 0.84, 27.04], [7.25, -2.15, 27.04], [5.78, 1.31, 27.04], [-0.0, 4.34, 23.22], [6.12, 1.93, 23.26], [2.78, 4.34, 23.26], [2.37, 0.25, 23.26], [3.76, 2.17, 24.77], [8.94, -1.88, 24.66], [8.43, 2.18, 24.66], [5.17, -0.29, 24.66], [5.54, -0.91, 26.28], [3.76, 2.17, 26.64], [9.3, -1.26, 26.28], [7.71, 2.17, 26.28], [0.17, 2.18, 0.62], [-1.96, 5.28, 0.62], [3.76, 2.17, 0.52], [1.78, 5.57, 0.62], [7.67, 2.65, 23.22], [5.14, -1.19, 23.22], [9.73, -1.46, 23.22], [3.59, 3.98, 24.78], [2.27, 1.12, 24.78], [5.4, 1.41, 24.78], [-1.86, 5.32, 2.87], [0.09, 2.11, 2.86], [1.88, 5.4, 2.85], [3.79, 2.1, 2.87], [0.09, 4.2, 5.89], [1.95, 0.94, 5.99], [3.82, 4.2, 5.89], [5.72, 0.95, 5.9], [1.99, 3.07, 9.05], [3.87, -0.2, 9.03], [5.78, 3.06, 8.94], [7.63, -0.22, 9.07], [3.61, 2.28, 11.92], [5.57, -0.62, 12.25], [0.07, 2.02, 12.18], [5.48, 5.09, 12.16], [-0.05, 4.43, 14.47], [5.94, 2.07, 14.57], [2.75, 4.44, 14.59], [2.26, 0.32, 14.53], [3.65, 2.24, 15.99], [5.1, 4.63, 15.95], [0.87, 2.22, 15.91], [5.09, -0.15, 15.96], [-0.05, 4.4, 17.41], [6.08, 2.0, 17.45], [2.72, 4.42, 17.45], [2.29, 0.28, 17.41], [3.71, 2.21, 18.9], [5.09, 4.61, 18.86], [0.95, 2.19, 18.85], [5.11, -0.17, 18.88], [-0.03, 4.37, 20.32], [6.12, 1.97, 20.36], [2.74, 4.39, 20.35], [2.33, 0.25, 20.33], [3.74, 2.18, 21.82], [5.12, 4.6, 21.78], [0.97, 2.16, 21.78], [5.14, -0.21, 21.79], [3.73, -0.04, 2.1], [1.95, 3.23, 2.1], [7.55, -0.07, 2.19], [5.68, 3.14, 2.1], [1.94, 0.99, 3.68], [0.04, 4.27, 3.61], [5.69, 1.04, 3.63], [3.77, 4.27, 3.62], [1.95, 5.31, 5.15], [3.82, 2.03, 5.17], [-1.81, 5.3, 5.17], [0.09, 2.03, 5.16], [3.85, -0.15, 6.72], [1.96, 3.12, 6.75], [7.59, -0.16, 6.73], [5.72, 3.12, 6.64], [3.93, 4.13, 8.14], [5.74, 0.96, 8.15], [0.06, 4.14, 8.14], [1.97, 0.9, 8.29], [3.89, 1.99, 9.7], [-1.76, 5.21, 9.81], [0.11, 1.97, 9.81], [5.72, 3.05, 11.18], [7.71, -0.06, 11.45], [1.03, 3.87, 12.19], [3.53, -0.02, 11.38], [3.49, 4.29, 13.0], [5.4, 1.47, 13.02], [1.99, 1.0, 12.94], [0.03, 2.68, 14.43], [5.13, -1.04, 14.46], [5.85, 5.12, 14.43], [3.53, 3.94, 16.01], [2.28, 1.24, 15.97], [5.21, 1.56, 16.02], [0.13, 2.7, 17.4], [5.08, -1.09, 17.41], [5.9, 5.08, 17.4], [3.52, 3.92, 18.89], [2.34, 1.18, 18.88], [5.29, 1.54, 18.9], [7.69, 2.67, 20.32], [5.1, -1.12, 20.33], [9.68, -1.46, 20.31], [3.56, 3.88, 21.8], [2.37, 1.17, 21.8], [5.31, 1.5, 21.81], [2.02, 5.25, 9.95]]}, "notes_on_the_results": {"doubts": ["This cell is only 7.5 Å wide, so its energies depend on the coverage. "]}, "run_times": ["search for forms and paths on the learned potential PET-MAD (115 atoms): 3,057 s on 16 vCPUs (Intel Xeon).", "force constants on the learned potential PET-MAD, from which DFT's optimiser starts, 9 runs (115 atoms): 31 to 181 s each on 8 vCPUs (AMD EPYC, Intel Xeon).", "r²SCAN relaxations of forms, paths and saddles in the DFT code, 9 runs (115 atoms): 9 to 131 s each on one H100.", "search for forms and paths on the learned potential PET-MAD, 10 runs (95 to 115 atoms): 2 to 841 s each on 8 vCPUs (AMD EPYC, Intel Xeon).", "r²SCAN single point, with a search for lower electronic states, in the DFT code, 12 runs (95 to 116 atoms): 340 to 1,351 s each on 8 vCPUs (AMD EPYC, AMD EPYC 9755).", "r²SCAN single point, with a search for lower electronic states, in the DFT code, in which at least one calculation stopped for want of memory, 3 runs (115 atoms): 1,229 to 1,365 s each on 8 vCPUs (AMD EPYC 9755).", "r²SCAN single point, with a search for lower electronic states, in the DFT code, 3 runs (115 atoms): 43 to 56 s each on one H100.", "PBEsol stresses of the perfect crystal, for its lattice, in the DFT code (3 atoms): 6 s on 16 vCPUs (AMD EPYC).", "PBEsol single point, with a search for lower electronic states, in the DFT code, 8 runs (95 to 116 atoms): 219 to 516 s each on 8 vCPUs (AMD EPYC, AMD EPYC 9755).", "RPBE stresses of the perfect crystal, for its lattice, in the DFT code (3 atoms): 6 s on 16 vCPUs (AMD EPYC).", "RPBE single point, with a search for lower electronic states, in the DFT code, 8 runs (95 to 116 atoms): 174 to 739 s each on 8 vCPUs (AMD EPYC, AMD EPYC 9755).", "r²SCAN relaxations of forms, paths and saddles in the DFT code, 3 runs (95 atoms): 232 to 716 s each on 8 vCPUs (AMD EPYC, Intel Xeon)."]}